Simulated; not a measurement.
{"reaction": "Ru(CH2CHCH2)2 + SiH2Cl2 → RuH(CH2CHCH2)2(SiHCl2)", "what": "Oxidative addition in the gas: the metal inserts into the Si–H bond of SiH2Cl2.", "abbreviations": {"CH2CHCH2": "allyl"}, "about": "One reaction of two uncharged molecules in the gas. The first is a precursor for atomic layer or chemical vapour deposition, a fragment of one or the product of its earlier exchanges, and the other a co-reactant, etchant, by-product or radical that it may meet. Such reactions run where doses overlap, and are only analogues of those on a surface. The reaction was listed by rule, so the same pair may react faster in another way, and its molecules may never have been made. Each is taken as a monomer, though some, such as BH3 and many of Al's, dimerise. Formulas show which atoms are joined, and no multiple bonds.", "method": {"program": "PySCF 2.15.1, in Gaussian basis sets with density fitting. Elements beyond Kr have scalar-relativistic core potentials, and lighter ones no relativity.", "search": "The learned potential OrbMol-v2 searched each molecule's shapes, conformers and spins. It sought the path from random guesses with the bonds half made, and by drawing the free molecules together, and followed each saddle down on both sides. Isomers of one complex are taken to interconvert freely.", "structures": "The lowest few forms of each molecule and the lowest path's saddles were relaxed in ωB97X-D3(BJ), in def2-TZVP with def2-SVP on C and H. So were that path's intermediates, and the reactants' complex and the deepest one where the potential binds them by over 34 kJ/mol, in one whole spin. That functional also gave the harmonic vibrations (by finite differences), the dipoles, the Mayer bond orders and the Hirshfeld charges, whose free atoms are spherical, spin-restricted Hartree–Fock ones.", "energies": "Single points on those structures in def2-TZVPD, with no counterpoise correction. ωB97M-V is the main method, and each molecule has the spin that is lowest in it. Open shells are unrestricted, and so is a singlet saddle, pair's complex or molecule with a partly filled d shell, where ωB97X-D3(BJ) finds that lower. Those states were tested for stability only in that functional, from which the others start. The d⁰ molecules of Cr, Ru and Os were tested too, unless a doubt says otherwise, but are taken as open shells only where all four functionals prefer that by 8 kJ/mol or more, since exact exchange favours it. Other singlet molecules are restricted and untested. r²SCAN has no exact exchange, and usually puts barriers too low. Spin–orbit coupling is left out, but for the levels of free O, OH and halogen atoms, which are from separate first-order PBE0 runs in our DFT code.", "thermal_terms": "Ideal gases at 1 bar, of rigid rotors with unscaled harmonic vibrations, each in one conformer. The entropy of modes under about 100 cm⁻¹ is damped by Grimme's formula. All the methods share these terms.", "rates": "Transition-state theory from the free reactants over each saddle, with Eckart's tunnelling. That is in series with their meeting, as hard spheres 5 Å across, and with the products' parting, by detailed balance with such a meeting (or for a single product, with its falling apart at kT/h). They're forward rates, in the limit of high pressure, with any complex in a steady state. An error of 10 kJ/mol changes one eightfold at 300 °C. The shared entropies' error can be tenfold too, and isn't in the spread."}, "known_errors": ["Against measurements on small molecules, ωB97M-V missed three of our five marks. Its reaction enthalpies are off by 7 kJ/mol on average (8%) in 27 cases with no transition metal, which passed, and by 20 (24%) in 14 with one, which missed. Its 16 rates of abstraction are off threefold on average, which passed. Its 12 other rates are off twentyfold, and their changes between like cases by 106%, which missed. The worst are its only two of transition metals: Ti(NMe2)4 with NH3 is ten million times too slow, for no known reason, and Fe(CO)4 with H2, which changes spin, 20,000 times too fast. Its 20 activation energies are off by 7 kJ/mol (42%), which missed. In that order CCSD(T), which lacks that Ti case, is off by 6%, 16%, elevenfold, eightfold and 21%. Four more cases have no calculated rate. Nearly all the rates are of silanes and germanes, and none is of Mo, W, Ru, Rh or Ir, nor of an exchange between centres, a silylation, an addition to an oxo or a transfer of O.", "In 47 random cases with a rate, most of them small, a separate search from other random starts gave one over ten times higher in 1 (2%), by 300,000 times, and over ten times lower in 2.", "DFT refines only the potential's lowest saddle for a stage, unless that fails. "], "molecules": {"Ru(CH2CHCH2)2": {"spin": "singlet", "other_spins_over_it_kJ_mol": {"triplet": {"ωB97M-V": 5.4, "PW6B95-D3(BJ)": 14.0, "PBE0-D3(BJ)": 3.5, "r²SCAN-D4": 4.9}}, "charges_e": ["Ru +0.36"], "dipole_D": 0.32, "symmetry_number": 2}, "SiH2Cl2": {"spin": "singlet", "reacting_bonds": ["Si–H 1.47 Å, order 0.94"], "charges_e": ["Si +0.35"], "dipole_D": 1.23, "symmetry_number": 2}, "RuH(CH2CHCH2)2(SiHCl2)": {"spin": "singlet", "reacting_bonds": ["Ru–Si 2.28 Å, order 0.90", "Ru–H 1.54 Å, order 0.86"], "charges_e": ["Ru +0.32"], "dipole_D": 4.88, "symmetry_number": 1}}, "the_parted_bond_in_the_product": "Si–H 2.28 Å, order 0.10", "reaction_enthalpy_at_298_K_kJ_mol": {"ωB97M-V": -184.6, "PW6B95-D3(BJ)": -176.8, "PBE0-D3(BJ)": -188.4, "r²SCAN-D4": -189.1, "range": "12.3 kJ/mol, 7% of their mean size", "signs": "agree"}, "of_which_zero_point_kJ_mol": 11.9, "reaction_entropy_at_298_K_J_mol_K": -183.2, "ωB97M-V_reaction_free_energy_at_1_bar_kJ_mol": {"100 °C": -115.8, "200 °C": -97.0, "300 °C": -78.4, "400 °C": -59.8}, "paths": [{"whole_spin": "singlet", "tries": 116, "path": "The lowest found. A lower one may exist.", "stages": [{"no_barrier": "On the potential the free reactants can fall together into an intermediate with both the old and the new bonds with no barrier. ωB97X-D3(BJ) single points at 22 places on that approach, from +9 to -172 kJ/mol over those molecules in their lowest spins, show none over 4 kJ/mol, though one between two of them wouldn't show, and that functional and basis tend to bind more than ωB97M-V does."}, {"imaginary_mode_cm-1": "65i", "enthalpy_over_the_free_reactants_at_298_K_kJ_mol": {"ωB97M-V": -149.1, "PW6B95-D3(BJ)": -144.4, "PBE0-D3(BJ)": -156.0, "r²SCAN-D4": -159.5, "range": "15.1 kJ/mol, 10% of their mean size", "signs": "agree"}, "of_which_zero_point_kJ_mol": 8.4, "entropy_at_298_K_J_mol_K": -191.4, "parting": ["Si–H 1.99 Å, order 0.32"], "forming": ["Ru–Si 2.28 Å, order 0.80", "Ru–H 1.60 Å, order 0.63"], "other_bonds_between_the_two": ["Ru–Cl 3.01 Å, order 0.18", "C–Si 2.77 Å, order 0.15"], "charge_on_the_first_reactants_atoms_e": 0.19, "structure_Å": "Ru 0.00 0.00 0.00; C -1.02 -1.81 -0.67; H -1.02 -2.01 -1.74; H -1.99 -1.92 -0.18; C 0.15 -2.09 0.09; H 1.06 -2.51 -0.36; C 0.11 -1.57 1.42; H 1.02 -1.61 2.03; H -0.81 -1.66 2.00; C 0.67 2.06 0.28; H 0.86 2.38 -0.75; H 0.08 2.75 0.89; C 1.60 1.20 0.91; H 1.66 1.15 2.00; C 2.17 0.18 0.12; H 2.80 -0.59 0.58; H 2.38 0.39 -0.94; Cl -0.85 0.97 -2.72; Si -1.93 0.80 -0.91; H -1.24 0.41 0.92; H -3.15 0.03 -1.21; Cl -2.66 2.69 -0.51"}], "lowest_complexes_found": [{"what": "an intermediate with both the old and the new bonds", "enthalpy_over_the_free_reactants_at_298_K_kJ_mol": {"ωB97M-V": -164.5, "PW6B95-D3(BJ)": -161.4, "PBE0-D3(BJ)": -170.0, "r²SCAN-D4": -170.5, "range": "9.1 kJ/mol, 5% of their mean size", "signs": "agree"}, "entropy_at_298_K_J_mol_K": -184.3, "parting": ["Si–H 1.87 Å, order 0.32"], "forming": ["Ru–Si 2.27 Å, order 0.90", "Ru–H 1.64 Å, order 0.61"], "charge_on_the_first_reactants_atoms_e": 0.26}, {"what": "the reactants' complex", "enthalpy_over_the_free_reactants_at_298_K_kJ_mol": {"ωB97M-V": -101.0, "PW6B95-D3(BJ)": -104.9, "PBE0-D3(BJ)": -106.7, "r²SCAN-D4": -112.9, "range": "11.9 kJ/mol, 11% of their mean size", "signs": "agree"}, "entropy_at_298_K_J_mol_K": -185.4, "parting": ["Si–H 1.49 Å, order 0.92"], "forming": ["Ru–Si 2.33 Å, order 0.85", "Ru–H 3.13 Å, order 0.03"], "other_bonds_between_the_two": ["Ru–Cl 2.33 Å, order 0.82", "C–Si 2.68 Å, order 0.13"], "charge_on_the_first_reactants_atoms_e": 0.38}]}], "rates": {"°C": [100, 200, 300, 400], "log10_rate_constant_cm3_per_molecule_and_s": {"ωB97M-V": [-9.6, -9.5, -9.5, -9.4], "PW6B95-D3(BJ)": [-9.6, -9.5, -9.5, -9.4], "PBE0-D3(BJ)": [-9.6, -9.5, -9.5, -9.4], "r²SCAN-D4": [-9.6, -9.5, -9.5, -9.4], "range": [0.0, 0.0, 0.0, 0.0]}, "ωB97M-V_log10_chance_per_collision": [0.0, 0.0, 0.0, 0.0], "ωB97M-V_limited_at_300_°C_by": "the reactants' meeting, so this is only a ceiling, and the need to line up can make the real rate far lower", "ωB97M-V_tunnelling_factor_at_the_highest_saddle": [1.0, 1.0, 1.0, 1.0]}, "doubts": ["A single product has to lose its energy in collisions, so at a reactor's low pressure the rate can be far lower, or the product may fall apart in another way.", "Some of these results are doubtful; see the notes after them."], "notes_on_the_results": {"doubts": ["Its highest saddle lies below the free reactants in electronic energy, where transition-state theory overstates the rate."]}, "run_times": ["search over shapes, conformers and spins, with the learned potential OrbMol-v2, 3 runs (5 to 22 atoms): 13 to 268 s each on 4 vCPUs (AMD EPYC, Intel Xeon).", "ωB97X-D3(BJ) relaxations and vibrations, and single points in four functionals, in PySCF (17 atoms): 1,658 s on 8 vCPUs (Intel Xeon).", "ωB97X-D3(BJ) relaxations and vibrations, and single points in four functionals, in PySCF (5 atoms): 66 s on 4 vCPUs (AMD EPYC).", "ωB97X-D3(BJ) relaxations and vibrations, and single points in four functionals, in PySCF (22 atoms): 2,396 s on 16 vCPUs (AMD EPYC).", "search for a reaction's path, with the learned potential OrbMol-v2 (22 atoms): 852 s on 16 vCPUs (AMD EPYC).", "ωB97X-D3(BJ) single points along a path, in PySCF (22 atoms): 827 s on 16 vCPUs (AMD EPYC).", "ωB97X-D3(BJ) saddle search and vibrations, and single points in four functionals, in PySCF (22 atoms): 1,465 s on 16 vCPUs (AMD EPYC).", "ωB97X-D3(BJ) relaxation of a complex, its vibrations, and single points in four functionals, in PySCF, 2 runs (22 atoms): 1,611 to 1,938 s each on 16 vCPUs (AMD EPYC)."]}